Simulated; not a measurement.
{"series": "Adsorption of fluorinating gases on fluorinated β-Ga₂O₃(010), with 2.9 terminal F and 8.7 bridging F per nm²", "what_changes": "the gas", "about": "These values are gathered from the members' own records, and the series may have further members that aren't given here. A pair of members is compared in the methods that have both. The methods disagree on it if two put it in opposite orders, each by more than any stated margin, and it's otherwise too close to tell if one is within that margin. Signs are counted likewise. A percentage is null where the mean size is within the margin. Agreement between methods doesn't show that they're right.", "quantities": [{"quantity": "adsorption energy, in eV", "methods_and_checks": ["Plane-wave PAW DFT, with one adsorbate in a periodic slab's cell. A learned potential proposed the poses, r²SCAN+rVV10 relaxed the best, and the other functionals took its lowest structure, which they relaxed again on metals and left as it was elsewhere, so another form may be lower in them. Each value is for the lowest structure found in which the adsorbate stays whole, counted from the clean slab and the free adsorbate, and is negative for binding. A member that reacted in every start, or in effect in its lowest structure, is missing. Reactions weren't searched for and no barrier was calculated, so a member with no remark on a lower product may be only metastable too. Members can also differ in their cell, as each one's coverage shows, and unlike surfaces in their slab's thickness and in how fully they're ended."], "members": [{"member": "HF", "note": "0.7 per nm²; F bonded to the surface's Ga at 1.95 Å, hydrogen-bonded; counted from a metastable form of the clean slab; its class is unchecked against measurements", "r²SCAN+rVV10": -1.37, "rev-vdW-DF2": -1.13, "RPBE-D3": -0.88, "HSE06-D3": -1.18, "ωB97M-V": -1.22}, {"member": "F2", "note": "0.7 per nm²; F partly bonded to the surface's Ga at 2.35 Å; counted from a metastable form of the clean slab; the search also met a lower product of a reaction, at -1.56 eV in r²SCAN+rVV10; its class is unchecked against measurements", "r²SCAN+rVV10": -0.38, "rev-vdW-DF2": -0.26, "RPBE-D3": -0.06, "HSE06-D3": -0.04, "ωB97M-V": -0.15}, {"member": "NF3", "note": "0.7 per nm²; N partly bonded to the surface's Ga at 2.33 Å; counted from a metastable form of the clean slab; its class is unchecked against measurements", "r²SCAN+rVV10": -0.55, "rev-vdW-DF2": -0.31, "RPBE-D3": -0.1, "HSE06-D3": -0.37, "ωB97M-V": -0.49}, {"member": "SF6", "note": "0.7 per nm²; F partly bonded to the surface's Ga at 2.48 Å; counted from a metastable form of the clean slab; its class is unchecked against measurements", "r²SCAN+rVV10": -0.47, "rev-vdW-DF2": -0.27, "RPBE-D3": -0.18, "HSE06-D3": -0.32, "ωB97M-V": -0.43}, {"member": "ClF3", "note": "0.7 per nm²; F bonded to the surface's Ga at 1.88 Å; counted from a metastable form of the clean slab; its class is unchecked against measurements", "r²SCAN+rVV10": -1.45, "rev-vdW-DF2": -1.18, "RPBE-D3": -0.88, "HSE06-D3": -1.18, "ωB97M-V": -1.29}, {"member": "XeF2", "note": "0.7 per nm²; F bonded to the surface's Ga at 1.91 Å; counted from a metastable form of the clean slab; its class is unchecked against measurements", "r²SCAN+rVV10": -1.27, "rev-vdW-DF2": -0.98, "RPBE-D3": -0.76, "HSE06-D3": -1.15, "ωB97M-V": -1.29}], "agreement": {"margin": 0.05, "all methods": {"on_each_member's_sign": {"agree": 5, "disagree": 0, "too_close_to_tell": 1}, "on_each_pair's_order": {"agree": 9, "disagree": 2, "too_close_to_tell": 4}}, "rev-vdW-DF2 against r²SCAN+rVV10": {"on_each_member's_sign": {"agree": 6, "disagree": 0}, "on_each_pair's_order": {"agree": 11, "disagree": 0, "too_close_to_tell": 4}, "mean_difference": 0.227, "mean_absolute_difference_as_percent_of_the_mean_size": 24.8, "mean_absolute_difference_in_changes_between_members_as_percent_of_their_mean_size": 12.1}, "RPBE-D3 against r²SCAN+rVV10": {"on_each_member's_sign": {"agree": 6, "disagree": 0}, "on_each_pair's_order": {"agree": 12, "disagree": 1, "too_close_to_tell": 2}, "mean_difference": 0.438, "mean_absolute_difference_as_percent_of_the_mean_size": 47.9, "mean_absolute_difference_in_changes_between_members_as_percent_of_their_mean_size": 22.9}, "HSE06-D3 against r²SCAN+rVV10": {"on_each_member's_sign": {"agree": 5, "disagree": 0, "too_close_to_tell": 1}, "on_each_pair's_order": {"agree": 11, "disagree": 0, "too_close_to_tell": 4}, "mean_difference": 0.208, "mean_absolute_difference_as_percent_of_the_mean_size": 22.8, "mean_absolute_difference_in_changes_between_members_as_percent_of_their_mean_size": 16.8}, "ωB97M-V against r²SCAN+rVV10": {"on_each_member's_sign": {"agree": 6, "disagree": 0}, "on_each_pair's_order": {"agree": 13, "disagree": 1, "too_close_to_tell": 1}, "mean_difference": 0.103, "mean_absolute_difference_as_percent_of_the_mean_size": 12.0, "mean_absolute_difference_in_changes_between_members_as_percent_of_their_mean_size": 19.4}}}]}